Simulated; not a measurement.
{"film": "amorphous In–Ga oxide (In:Ga = 2:1)", "defect": "one added O", "series": "Added O atoms in amorphous In–Ga oxide (In:Ga = 2:1), from site to site", "method": "Plane-wave PAW DFT in our DFT code, at the one k-point (¼, ¼, ¼) and at the film's own fixed lattice. r²SCAN found the structures, with the middle of a smooth cutoff at 330 eV in the searches and then at 540 eV. HSE06, DD-PBE0 and HISS are single points at those structures, at 510 eV. DD-PBE0 has 1/ε∞ = 0.259 of exact exchange, by the film's calculated ε∞, and HISS is a double range-separated hybrid. An even number of electrons was relaxed without spin, and then tested for a lower magnetic state in r²SCAN, but in the hybrids only at a peroxide's saddles with a narrow gap. \"HSE06, relaxed\" is no single point, but has each structure converged again in HSE06. At each charge DFT relaxed starting structures about the site. Where a first round of those gave a form of the wanted sort, with an even number of electrons, a learned potential proposed more. The lowest form of that sort was taken, which needn't be the lowest in the cell. Where hops were searched, it then settled, step by step, into any lower minimum that it reaches with its charge kept, either over less than 0.2 eV or, if that minimum is no hop away, by a way no higher than its lowest hop. The film wasn't annealed about it. At −2 the added O is an oxide ion like the rest, and is taken to be the one that is left over when all O are matched to the perfect film's sites by the least movement. At 0 two O are bonded, as a peroxide. The first starts lay within about 3.5 Å of the chosen O, and were followed wherever they relaxed to. The charge −1, which has one hole within 4.2 Å of the added O, was searched from their forms. A single hole counts as trapped if two atoms have at least 0.45 of its spin in r²SCAN, by Hirshfeld's moments. r²SCAN tends to spread a hole, and to distort the film too little about it. It may find none where a hybrid would, and the hybrids' single points may bind one too weakly. That, or a missed form, would make the correlation energy U too low. So a hole was also relaxed in HSE06 directly, with the metals pushed back from one O near the defect, and the spin set there. It began from r²SCAN's lowest minimum, or from the form with no hole, and r²SCAN's starts may include its result. In \"HSE06, relaxed\", levels and comparisons between sites take the lower of the two forms, unless that hole went over 4.2 Å away. Where it's over 0.1 eV the lower, those comparisons leave out the other methods' values that involve this charge, as a film's means always do. They leave out those values in every method where HSE06's hole didn't stay at the defect, and r²SCAN's lies over 0.2 eV above one that spread or went elsewhere. A hop moves the defect by over 1.5 Å, or changes which anions are bonded to each other. It keeps its charge all the way, and in r²SCAN has a barrier back of at least 0.15 eV. Ways on which the charge leaves for a band weren't aimed at, and don't count. An oxide ion often moves by pushing on the next, so any O within 3 Å of it may make that move. But where the spare's own place moves no more than 1.5 Å, it's called a rearrangement, and isn't ranked among the ion's hops. A peroxide's paths were searched without spin, so a lower one on which its two holes part would be missed. A hop's barrier is r²SCAN's highest saddle over the start, with no zero-point energy or correction for images. Where it has several, those within 0.1 eV of that one were tested too, and some lower ones, as where its prefactor is large. So was every saddle at which a peroxide's bond is over 1.6 Å long, or shared with a third O, as the hybrids raise those. Its rate adds the waiting time over any of them that lengthens the wait by a quarter or more in some method. An untested one may still be the slowest. A rate is along that one way, and counts no time in any minimum but the start. A hop's end may fall further. A single hop may be undone, so these aren't the activation energies of diffusion. Climbing-image nudged elastic bands (NEBs) ran towards the likeliest neighbouring minima. A saddle was sought at each hump, and any that converged was relaxed down both sides, until saddles, or NEBs with no hump, joined the two ends, or a few rounds had run. The lowest hops found are given, with each sort of end in turn. Rates are from harmonic transition-state theory with quantum modes and no thermal expansion, times Skodje and Truhlar's tunnelling factor for a parabolic barrier. A prefactor is one saddle's rate divided by exp(−barrier/kT), so it includes the zero-point energy, which the barrier leaves out. Every method's rate has r²SCAN's prefactor, in which any other mode within 15 cm⁻¹ of zero counts as 15. The modes are the whole cell's, at the lower cutoff. Structures and charges are r²SCAN's. A way that was still unjoined after a few rounds of NEBs was dropped, unless those put it under every joined hop, in which case more were run. In, Ga and Zn count as bonded to O, F or N within 2.65, 2.35 and 2.5 Å, and to Cl within 0.35 more. Two anions are bonded within 2.1 Å, or 2.3 with Cl. A metal's count of O leaves out an added O₂. Its bond to O is broken or made if it passes that length by 0.15 Å on both sides.", "film's_making": "The film is modelled by 8 cubic, periodic and stoichiometric cells of 180 atoms, with no surface and no hydrogen of their own. A learned potential cooled each from a melt, at 10 K/ps from 1,900 to 700 K, at no pressure. r²SCAN relaxed the cells to zero pressure, though a cube keeps a shear stress of about 1 GPa, and aged them: it put a vacancy (neutral, and +2) or a proton at each O, or a hydride beside each metal atom, relaxed, undid that and relaxed again, and kept any form that was over 0.04 eV lower with no O–O or metal–metal bond. A wider search can still find lower ones. A sputtered or ALD film isn't made so, and its structure may differ.", "known_errors": "At 14 sites of seven such defects in two compositions, r²SCAN's search was repeated with about twice the starts and paths. Two, of F and Cl in an O's place, found lower starts and hadn't ended. Of the others' 14 lowest barriers, eight stayed within 0.05 eV, and six fell, by 3 to 23%, so a lower hop is often missed. Converged again in cells four times as large, in r²SCAN at the lower cutoff, 13 barriers moved by 0.06 eV (root mean square; 4% of their mean), and one of them by about 20%. Another, which moves 26 atoms, didn't converge there. At the same structures, 94 r²SCAN barriers, none of them O₂'s, differed in VASP by 0.05 eV (root mean square; 4% of their mean), and the oxide ion's by 9%. Against the RPA at the same structures, 131 barriers of F, Cl, N₂ and the oxide ion differed by 8% in r²SCAN, 4% in HSE06, 5% in DD-PBE0 and 14% in HISS (root mean squares, over their mean of 1.3 eV). But 31 of a peroxide were on average 5% under the RPA's in r²SCAN, and 28% over it in HSE06, 33% in DD-PBE0 and 55% in HISS. These defects' prefactors weren't tested, and nor was the harmonic approximation.", "lab_check": "We know of no measured barrier or rate that is surely this defect's, so these values are unchecked.", "cell": {"atoms": "In48 Ga24 O108", "side_Å": 13.11, "film's_density_g/cm³": 6.44}, "site": "cell 8, site 142, an O that was chosen at random, apart from its cell's others", "charges": [{"charge": "−2", "start": {"it_is": "an oxide ion", "its_anions": [{"atom": "O", "its_metals_(and_how_many_O_each_has)": "Ga at 1.95 Å (4 O), In at 2.14 Å (6 O), In at 2.19 Å (6 O), In at 2.32 Å (6 O)", "Bader_charge_e": -1.33}]}, "other_charges'_lowest_forms,_with_electrons_at_the_conduction_edge": {"0": {"away_Å": 3.3, "over_this_start,_with_that_move_but_no_barrier_eV": {"r²SCAN": 1.64, "HSE06": 1.96, "DD-PBE0": 2.65, "HISS": 3.02, "HSE06, relaxed": 1.96}}, "−1": {"away_Å": 0.3, "over_this_start,_with_that_move_but_no_barrier_eV": {"r²SCAN": 1.38, "HSE06": 1.64, "DD-PBE0": 1.99, "HISS": 2.15, "HSE06, relaxed": 1.62}}}, "search": "22 relaxations at neighbouring places, 33 NEBs and 27 saddles, some of which may be the same", "hops": [{"hop": "the spare oxide ion moves on", "the_spare's_place_moves,_whichever_O_takes_it,_by_Å": 5.81, "saddles_on_the_way": 3, "film's_change": {"furthest_move": "O by 3.32 Å", "move_over_0.5_Å": "8 O and 1 In", "bonds_broken": "10 In–O and 1 Ga–O", "bonds_made": "9 In–O and 4 Ga–O"}, "saddle": {"its_unstable_mode_moves_most": "O", "moving_O's_metals": "In at 2.10 Å (6 O), In at 2.12 Å (6 O), Ga at 2.27 Å (5 O), In at 2.62 Å (6 O)", "atoms_within_3.5_Å_of_the_moving_O_xyz": "O 0.00 0.00 0.00; In -1.03 1.79 -0.39; In 0.04 -1.65 -1.33; Ga 1.88 0.68 -1.07; In -1.56 -1.28 1.67; O 0.00 2.08 1.62; O 2.08 -1.63 -0.35; O 0.95 -0.09 -2.55; Ga 1.73 -1.52 1.46; O -0.53 -2.71 0.45; O 0.36 -0.99 2.63; O 1.02 2.41 -1.10; O -3.03 -0.88 0.31; O -2.25 1.18 -2.03; O 2.92 1.54 0.38; O -1.48 -1.36 -2.81; In 1.23 1.04 3.10", "imaginary_wavenumber_cm⁻¹": 117}, "end": {"it_is": "an oxide ion", "its_anions": [{"atom": "O", "its_metals_(and_how_many_O_each_has)": "Ga at 1.86 Å (5 O), Ga at 1.91 Å (5 O), In at 2.24 Å (6 O)", "Bader_charge_e": -1.32}]}, "end_over_the_start_eV": {"r²SCAN": 0.65, "HSE06": 0.66, "DD-PBE0": 0.67, "HISS": 0.75, "HSE06, relaxed": 0.66}, "barrier_eV": {"r²SCAN": 1.1, "HSE06": 1.07, "DD-PBE0": 1.08, "HISS": 1.15, "HSE06, relaxed": 1.09}, "barrier's_range_across_methods": {"eV": 0.07, "percent_of_their_mean": 7}, "zero-point_change_eV": -0.02, "other_saddles_that_slow_it": [{"over_r²SCAN's_highest_eV": {"r²SCAN": -0.06, "HSE06": 0.0, "DD-PBE0": 0.01, "HISS": 0.11}, "imaginary_wavenumber_cm⁻¹": 38, "zero-point_change_eV": -0.04, "prefactor_THz": {"100 °C": 6.8, "250 °C": 5.6, "400 °C": 5.1}}], "rates": {"100 °C": {"prefactor_THz": 8.6, "log10_of_the_rate_per_second": {"r²SCAN": -2.0, "HSE06": -1.9, "DD-PBE0": -2.1, "HISS": -4.2, "HSE06, relaxed": -2.1}, "range_in_decades": 2.3}, "250 °C": {"prefactor_THz": 7.9, "log10_of_the_rate_per_second": {"r²SCAN": 2.2, "HSE06": 2.2, "DD-PBE0": 2.1, "HISS": 0.6, "HSE06, relaxed": 2.1}, "range_in_decades": 1.6}, "400 °C": {"prefactor_THz": 7.7, "log10_of_the_rate_per_second": {"r²SCAN": 4.5, "HSE06": 4.5, "DD-PBE0": 4.4, "HISS": 3.2, "HSE06, relaxed": 4.4}, "range_in_decades": 1.2}}, "notes": ["Its rates count the other saddle given too, while the barrier and the prefactor beside them are those of r²SCAN's highest alone. A height over it is from single points at both saddles, as the search left them, with spin tested only at a narrow gap. Relaxed HSE06 takes HSE06's."]}, {"hop": "the spare oxide ion moves on", "the_spare's_place_moves,_whichever_O_takes_it,_by_Å": 3.34, "saddles_on_the_way": 3, "film's_change": {"furthest_move": "O by 2.06 Å", "move_over_0.5_Å": "6 O and 4 In", "bonds_broken": "10 In–O", "bonds_made": "4 In–O and 3 Ga–O"}, "saddle": {"its_unstable_mode_moves_most": "O", "moving_O's_metals": "In at 2.11 Å (6 O), In at 2.23 Å (6 O), In at 2.54 Å (6 O)", "atoms_within_3.5_Å_of_the_moving_O_xyz": "O 0.00 0.00 0.00; In 0.69 1.52 1.29; In 1.17 0.50 -1.84; In -2.17 -1.27 -0.36; O 0.63 -1.67 -1.83; In 0.86 -2.53 0.14; O 2.47 1.14 -0.19; O -1.04 -2.30 1.10; O -2.70 0.68 0.28; O -0.08 2.82 -0.19; In -2.02 2.30 -0.81; In -0.95 -1.28 2.89; O -0.38 0.74 3.38", "imaginary_wavenumber_cm⁻¹": 106}, "end": {"it_is": "an oxide ion", "its_anions": [{"atom": "O", "its_metals_(and_how_many_O_each_has)": "Ga at 1.86 Å (5 O), Ga at 2.03 Å (5 O), Ga at 2.07 Å (5 O), In at 2.30 Å (6 O)", "Bader_charge_e": -1.34}]}, "end_over_the_start_eV": {"r²SCAN": 1.07, "HSE06": 0.82, "DD-PBE0": 0.82, "HISS": 0.73, "HSE06, relaxed": 0.82}, "barrier_eV": {"r²SCAN": 1.57, "HSE06": 1.51, "DD-PBE0": 1.52, "HISS": 1.67, "HSE06, relaxed": 1.49}, "barrier's_range_across_methods": {"eV": 0.18, "percent_of_their_mean": 11}, "zero-point_change_eV": -0.01, "rates": {"100 °C": {"prefactor_THz": 10.0, "log10_of_the_rate_per_second": {"r²SCAN": -8.2, "HSE06": -7.4, "DD-PBE0": -7.6, "HISS": -9.5, "HSE06, relaxed": -7.1}, "range_in_decades": 2.4}, "250 °C": {"prefactor_THz": 10.0, "log10_of_the_rate_per_second": {"r²SCAN": -2.1, "HSE06": -1.5, "DD-PBE0": -1.7, "HISS": -3.1, "HSE06, relaxed": -1.4}, "range_in_decades": 1.7}, "400 °C": {"prefactor_THz": 10.0, "log10_of_the_rate_per_second": {"r²SCAN": 1.3, "HSE06": 1.7, "DD-PBE0": 1.6, "HISS": 0.5, "HSE06, relaxed": 1.8}, "range_in_decades": 1.3}}}], "barriers_of_the_other_hops_that_were_found,_in_r²SCAN_at_the_lower_cutoff_eV": [1.7, 1.86]}, {"charge": "0", "start": {"it_is": "a peroxide ion", "bonds": ["O–O at 1.482 Å"], "its_anions": [{"atom": "O", "its_metals_(and_how_many_O_each_has)": "Ga at 1.86 Å (4 O), In at 2.17 Å (5 O)", "Bader_charge_e": -0.77}, {"atom": "O", "its_metals_(and_how_many_O_each_has)": "In at 2.22 Å (6 O), In at 2.52 Å (7 O)", "Bader_charge_e": -0.67}]}, "other_charges'_lowest_forms,_with_electrons_at_the_conduction_edge": {"−1": {"away_Å": 3.1, "over_this_start,_with_that_move_but_no_barrier_eV": {"r²SCAN": -0.25, "HSE06": -0.31, "DD-PBE0": -0.66, "HISS": -0.87, "HSE06, relaxed": -0.34}}, "−2": {"away_Å": 3.3, "over_this_start,_with_that_move_but_no_barrier_eV": {"r²SCAN": -1.64, "HSE06": -1.96, "DD-PBE0": -2.65, "HISS": -3.02, "HSE06, relaxed": -1.96}}}, "search": "36 relaxations at neighbouring places, 19 NEBs and 18 saddles, some of which may be the same", "hops": [{"hop": "the O–O bond passes to another pair of O", "saddles_on_the_way": 1, "film's_change": {"furthest_move": "O by 1.25 Å", "move_over_0.5_Å": "2 O", "bonds_made": "4 In–O"}, "saddle": {"its_unstable_mode_moves_most": "O", "bonds": ["O–O at 2.077 Å", "O–O at 1.735 Å"], "its_anions": [{"atom": "O", "its_metals_(and_how_many_O_each_has)": "Ga at 1.81 Å (4 O), In at 2.09 Å (6 O), In at 2.56 Å (7 O)", "Bader_charge_e": -1.15}, {"atom": "O", "its_metals_(and_how_many_O_each_has)": "Ga at 1.92 Å (6 O), In at 2.22 Å (6 O), In at 2.27 Å (7 O), In at 2.44 Å (7 O)", "Bader_charge_e": -0.98}, {"atom": "O", "its_metals_(and_how_many_O_each_has)": "In at 2.27 Å (7 O), In at 2.34 Å (7 O), Ga at 2.35 Å (6 O), In at 2.60 Å (7 O)", "Bader_charge_e": -0.67}], "moving_O's_metals": "In at 2.27 Å (7 O), In at 2.34 Å (7 O), Ga at 2.35 Å (6 O), In at 2.60 Å (7 O)", "atoms_within_3.5_Å_of_the_moving_O_xyz": "O 0.00 0.00 0.00; O 0.60 1.39 0.84; O -0.47 -1.72 -1.07; In -0.07 0.54 -2.21; In -1.75 1.53 0.21; Ga 2.25 0.55 0.35; In 0.19 0.00 2.59; O 2.07 0.90 -1.58; Ga 0.45 -2.73 0.12; O -2.27 0.15 -1.72; O 0.63 -2.13 1.83; O -1.89 0.47 2.16; O -0.75 2.48 -1.36; O 2.25 0.08 2.26; O 3.27 -0.99 -0.06", "imaginary_wavenumber_cm⁻¹": 260}, "end": {"it_is": "a peroxide ion", "bonds": ["O–O at 1.502 Å"], "its_anions": [{"atom": "O", "its_metals_(and_how_many_O_each_has)": "Ga at 1.90 Å (6 O), In at 2.18 Å (6 O)", "Bader_charge_e": -0.74}, {"atom": "O", "its_metals_(and_how_many_O_each_has)": "In at 2.21 Å (6 O), In at 2.26 Å (6 O), Ga at 2.33 Å (6 O), In at 2.53 Å (7 O)", "Bader_charge_e": -0.72}]}, "end_over_the_start_eV": {"r²SCAN": 0.65, "HSE06": 0.74, "DD-PBE0": 0.75, "HISS": 0.83, "HSE06, relaxed": 0.75}, "barrier_eV": {"r²SCAN": 0.87, "HSE06": 1.21, "DD-PBE0": 1.24, "HISS": 1.49, "HSE06, relaxed": 1.28}, "barrier's_range_across_methods": {"eV": 0.62, "percent_of_their_mean": 51}, "zero-point_change_eV": -0.06, "rates": {"100 °C": {"prefactor_THz": 63.0, "log10_of_the_rate_per_second": {"r²SCAN": 2.1, "HSE06": -2.5, "DD-PBE0": -2.9, "HISS": -6.3, "HSE06, relaxed": -3.5}, "range_in_decades": 8.4}, "250 °C": {"prefactor_THz": 50.0, "log10_of_the_rate_per_second": {"r²SCAN": 5.3, "HSE06": 2.0, "DD-PBE0": 1.8, "HISS": -0.7, "HSE06, relaxed": 1.4}, "range_in_decades": 6.0}, "400 °C": {"prefactor_THz": 45.0, "log10_of_the_rate_per_second": {"r²SCAN": 7.1, "HSE06": 4.6, "DD-PBE0": 4.4, "HISS": 2.5, "HSE06, relaxed": 4.1}, "range_in_decades": 4.6}}}], "barriers_of_the_other_hops_that_were_found,_in_r²SCAN_at_the_lower_cutoff_eV": [0.94, 1.31, 1.49, 1.73, 1.97, 2.52], "notes": ["In r²SCAN, HSE06, DD-PBE0, HISS and relaxed HSE06, another charge's lowest form lies under the top of every hop that was found, so it may sooner change its charge in a film that has free electrons. Doing so in place may take more."]}], "note_on_the_runs": "A run of rough relaxations has up to four, with the time of all and the steps of the longest.", "run_times": ["rough r²SCAN relaxations of a search, in our DFT code, 15 runs (181 atoms): 321 to 1,975 s each on 4 vCPUs (AMD EPYC, Intel Xeon).", "rough r²SCAN bands, with their saddles and descents, in our DFT code, 52 runs (181 atoms): 221 to 3,798 s each on 4 vCPUs (AMD EPYC, AMD EPYC 9755, Intel Xeon).", "r²SCAN saddle search and single point, in our DFT code, 3 runs (181 atoms): 201 to 648 s each on 8 vCPUs (AMD EPYC, Intel Xeon).", "single points in HSE06, DD-PBE0, HISS, with the search for lower states, in our DFT code, 6 runs (181 atoms): 39 to 52 s each on one H100.", "HSE06 saddle search and single point, in our DFT code, 3 runs (181 atoms): 33 to 44 s each on one H100.", "r²SCAN relaxation and single point, in our DFT code, 3 runs (181 atoms): 182 to 253 s each on 8 vCPUs (AMD EPYC).", "HSE06 relaxation and single point, in our DFT code, 3 runs (181 atoms): 22 to 23 s each on one H100.", "the whole cell's rough r²SCAN force constants, by finite differences, in our DFT code, 6 runs (181 atoms): 213 to 234 s each on one H100.", "single points in r²SCAN, HSE06, DD-PBE0, HISS, with the search for lower states, in our DFT code, 2 runs (181 atoms): 41 to 70 s each on one H100."]}